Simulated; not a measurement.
{"formula": "MnSe2", "space_group": "R-3m", "property": "orbital make-up of the electronic states", "method": {"name": "r²SCAN+rVV10, with Löwdin's projections of the states", "program": "our DFT code", "known_error": "In our tests on 61 crystals, our DFT code and VASP agreed within 0.05 eV on a centre and 1 point on a share nine times in ten, but another choice of orbitals often changes a share by 10 to 60% of itself, and typically moves a centre by 0.1 eV, or by 0.3 for an early metal's d and 0.7 for a metal's p."}, "notes": ["Our DFT code projects the states on free atoms' orbitals, made orthogonal by Löwdin's method, and our own script averages over energy, so counts and shares are approximate.", "A shell's centre is the mean energy of the middle 80% of its filled states, over all its element's atoms, and its marks are the means around their 10% and 90% points. Its count includes its share of the bonds, so a formally empty shell has one too.", "Energies are from the Fermi level, and states are counted down to −12 eV, or −17 for Se 4p. A shell may have gaps between its marks, so its centre is a mean and needn't be a level. Weight in a distant band can pull a mark far out, and the centre too.", "Densities of states are of both spins, and are converged to about 5%, except beside narrow peaks and in dips. Those at the Fermi level are averaged over about 0.1 eV, so beside a steep edge they take in its tail.", "The rest of the states lies in shells that aren't named, such as most elements' outer s, or in no orbital, as between the atoms. Most metals' empty p shells aren't projected on, so their neighbours' counts and shares take in part of that weight.", "These states are calculated without spin–orbit coupling, which would split Se 4p.", "The remaining notes are on the crystal's structure and ground state.", "Without a U, r²SCAN+rVV10 can turn an insulating sulfide or selenide with moments into a metal, as r²SCAN did GaV₄S₈ in our tests, though most such metals had no gap in HSE06 either.", "r²SCAN+rVV10 can give a metal moments that are too large, or that the real one lacks, and can choose the wrong order.", "r²SCAN's large moments on Mn made several metals' volumes over 5% too large in our tests."], "caution": "The crystal's structure or ground state is in some doubt; see the notes after the results.", "structure": {"cell": {"a": 3.541, "c": 17.803}, "sites": [["Mn", "3a", 0, 0, 0], ["Se", "6c", "1/3", "-1/3", 0.4121]], "relaxed_in": "r²SCAN+rVV10", "starting_structure": "a guess, made by putting other elements into another crystal's structure, and relaxing or resizing it with learned potentials"}, "values": {"filled_shells": {"Mn 3d": {"electrons_per_atom": 5.3, "centre_eV": -3.68, "lower_mark_eV": -5.0, "upper_mark_eV": -2.2}, "Se 4p": {"electrons_per_atom": 4.5, "centre_eV": -3.21, "lower_mark_eV": -5.3, "upper_mark_eV": -1.1}}, "states_at_the_fermi_level_per_eV_per_atom": 0.25, "mean_states_per_eV_per_atom_in_ranges_from_the_fermi_level": {"−1.5 to 0 eV": 0.35, "−0.3 to 0 eV": 0.23, "0 to 0.3 eV": 0.27, "0 to 1.5 eV": 0.73}, "shares_at_the_fermi_level_percent": {"Se 4p": 77, "Mn 3d": 19, "the rest": 4}, "states_at_the_fermi_level_per_eV_per_atom_of_its_element": {"Mn 3d": 0.14, "Se 4p": 0.29}}, "ground_state": {"method": "r²SCAN+rVV10", "program": "our DFT code", "energy_above_hull_meV_per_atom": 6, "magnetic_order": "ferromagnetic"}, "notes_on_the_results": {"notes": ["Within 1.5 eV of the Fermi level the density of states, per eV and atom and averaged over about 0.1 eV, is highest (1.64) at the upper end of that range. Within 1.5 eV of the Fermi level it is lowest (0.22) at −0.30 eV.", "The remaining notes are on the crystal's structure and ground state.", "The crystal's relaxation moved far from the starting structure.", "The crystal lies 6 meV per atom above another structure of this formula, one built by analogy with a form of VSe₂, in space group P-3m1."]}, "run_times": {"this_property": ["Our DFT code, r²SCAN+rVV10 single point with density of states (12 atoms, 363 k-points, 2,166-point k-mesh for the density of states, spin-polarised): 2.4 min on 16 vCPUs (AMD EPYC)."]}}